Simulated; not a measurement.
{"formula": "Ta2Nb3Mo4", "space_group": "P-3m1", "property": "Bader charges", "method": {"name": "r²SCAN, with Bader's analysis of the density", "program": "our DFT code", "known_error": "In our tests on over 100 crystals, our DFT code's and VASP's mean charges of an element differed by 0.01 e in the median, and by about 0.3 e at most, in perchlorates, where our DFT code's match a calculation with all the electrons."}, "notes": ["Sites are numbered by element in the order of the structure's list, and are given only where an element's atoms differ by 0.05 e or more.", "A Bader charge is not an oxidation state: in a salt it's usually smaller, and in an alloy it also counts how the atoms share the space.", "Our own script averages the atoms' charges, and gives any maximum of the density on a bond between two like atoms of a non-metal or metalloid to those atoms.", "Electrons between the atoms, as in an electride, count as an atom's unless the density has a maximum there.", "The values leave out spin–orbit coupling."], "values": {"mean_charges_e": {"Ta": 0.42, "Nb": 0.5, "Mo": -0.59}, "charges_of_unlike_sites_e": {"Nb1": 0.66, "Nb2": 0.42}, "mean_basin_volumes_Å3": {"Ta": 16.3, "Nb": 15.4, "Mo": 18.1}}, "structure": {"cell": {"a": 4.551, "c": 8.426}, "sites": [["Ta", "2d", "1/3", "2/3", 0.2179], ["Nb", "1a", 0, 0, 0], ["Nb", "2d", "1/3", "2/3", 0.5655], ["Mo", "2c", 0, 0, 0.337], ["Mo", "2d", "1/3", "2/3", 0.889]], "relaxed_in": "r²SCAN", "starting_structure": "a guess, made by putting other elements into another crystal's structure, and relaxing or resizing it with learned potentials"}, "ground_state": {"method": "r²SCAN", "program": "our DFT code", "energy_above_hull_meV_per_atom": 0, "magnetic_order": "none"}, "run_times": {"this_property": ["Our DFT code, r²SCAN single point with Bader charges (9 atoms, 726 k-points): 32 s on 4 vCPUs (AMD EPYC)."]}}